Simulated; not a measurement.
{"subject": "a clean grain boundary", "material": "CuAl2 (θ phase)", "boundary": "(102)[010] symmetric tilt boundary", "method": "Plane-wave PAW DFT in our DFT code, at 0 K, without vibrations or spin–orbit coupling. The cell is a periodic bicrystal of 132 atoms, with two equivalent boundaries about 12 Å apart. r²SCAN relaxed its atoms (to 0.01 eV/Å, from a shaken start in place of the program's test for saddles) and its third vector, with the other two held at r²SCAN's bulk lattice. The boundary's energy is the bicrystal's excess over the perfect crystal, on the same k-points in the plane. The work of separation is the energy to part one boundary into two faces in the same repeat, so it has no plastic work and no larger reconstruction. The faces are as the cut leaves them, and may keep part of the boundary. They may also be rough, or rebuild within that repeat as they relax. r²SCAN relaxed the faces on a coarser mesh, and their energy is on the bicrystal's. The values in PBEsol and RPBE are single points on r²SCAN's structures, scaled evenly to each method's own bulk volume. The bicrystal's mesh has 48 k-points, a Gaussian smearing of 0.15 eV is extrapolated to none, and the smooth cutoff's middle is 450 eV in r²SCAN, 450 eV in PBEsol and 450 eV in RPBE. The search for lower electronic states was on for these energies.", "search": "Potentials only proposed the structures. 2,251 trials, many with annealing, varied the grains' slide and the boundary's number of atoms, in one coincidence cell alone, at the crystal's own composition. Most ran on the learned potential NEP89, and the learned potential PET-MAD ranked the best. The first two searches, which were independent, ended on the same energy. r²SCAN relaxed 4 candidates, and this is the lowest that ended soundly, or the simplest within 0.003 J/m² plus 0.7% of it. The cut is the weakest that the potential found in 364 trials. It tried flat and wavy cuts, and others from annealing which side each atom goes to, on a fitted count of broken bonds.", "lab_check": "Our energies of conducting compounds' boundaries have no lab check, as we found no usable measurement.", "our_tests": "These are of samples from all our crystals. Of 62 boundaries searched again, about three times as long and from other seeds, 4 fell by 3 to 5% in energy and no other by over 1%. In 30, grains 1.7 times as thick changed the energy by 1.3% on average (at most 6.5%), and the excess volume by 0.03 Å (10% of its mean). Relaxing 13 again, with no symmetry and the program's own tolerances and test for saddles, left 12 within 0.5%, while one grain of the other transformed. On six, VASP's r²SCAN was within 3% of our DFT code's in the work of separation, and in the energy within 4%, or 0.003 J/m² for a twin of 0.02.", "doubts": ["Its work of separation is an upper bound, as a larger repeat or a further search may find a weaker cut.", "Some of these results are doubtful; see the notes after them."], "geometry": {"relation": "The upper grain is the lower one turned by 180° about the boundary's normal.", "disorientation_deg": 44, "lower_grain's_directions": {"x": "[010]", "y": "[-201]"}, "r²SCAN_lattice_constants_A": [6.001, 6.001, 4.8], "in_series": ["symmetric tilt about [010], at 44° (the tilt angle, which is 0° on (001))", "twins by 180° about the boundary's normal"]}, "boundary_energy_J_m2": {"r²SCAN": 0.357, "PBEsol": 0.392, "RPBE": 0.31}, "work_of_separation_J_m2": {"r²SCAN": 2.2, "PBEsol": 2.37, "RPBE": 1.77}, "agreement": "The methods agree on the sign of the boundary's energy, and span 23% of r²SCAN's value. The methods agree on the sign of the work of separation, and span 27% of r²SCAN's value.", "r²SCAN_plain_faces": {"about": "r²SCAN relaxed the perfect crystal's slab, 14 Å thick or more and in its smallest repeat, at the flat cut on this plane that the potential found weakest. Where the grains' planes differ, it's the mean of their two slabs. The work to those faces is the work of that cleaving less the boundary's energy.", "work_of_cleaving_the_perfect_crystal_J_m2": 2.68, "work_of_separation_to_those_faces_J_m2": 2.32}, "r²SCAN_form": {"about": "A bond joins unlike atoms within 3.2 Å, so any between like atoms go uncounted. An atom is disturbed if its nearest shells, of twelve or more atoms, lie, as a root mean square, over a tenth of the shortest bond from their places in either grain. A hole's radius is the distance from its middle to the nearest nucleus. Counts are for one boundary.", "excess_volume_A3_per_A2": -0.06, "repeat_in_coincidence_cells": 1, "repeat's_area_A2": 77.6, "the_boundary's_plane_is": "a glide plane", "disturbed_atoms_per_nm2": 36.1, "net_bonds_missing_per_nm2": -5.2, "bonds_cut_in_separation_per_nm2": 25.8, "shortest_distances_A": {"bicrystal": {"Al–Al": 2.63, "Al–Cu": 2.42, "Cu–Cu": 2.4}, "bulk": {"Al–Al": 2.7, "Al–Cu": 2.56, "Cu–Cu": 2.4}}, "roomiest_hole's_radius_A": {"bicrystal": 1.99, "bulk": 1.85}}, "r²SCAN_sites": {"about": "The 11 most disturbed of the boundary's unlike sites, and then the bulk's.", "columns": ["element", "height_over_the_boundary_A", "in_each_repeat", "bonds", "shortest_bond_A", "mean_bond_A", "voronoi_volume_A3", "bader_charge_e"], "rows": [["Al", 0.0, 2, 4, 2.44, 2.47, 14.1, 0.97], ["Al", 0.0, 2, 4, 2.42, 2.52, 15.5, 1.17], ["Cu", 0.41, 4, 8, 2.44, 2.61, 13.1, -1.59], ["Al", 0.98, 4, 4, 2.52, 2.59, 15.2, 1.02], ["Al", 1.33, 4, 4, 2.48, 2.58, 15.4, 0.97], ["Cu", 1.57, 4, 9, 2.42, 2.58, 12.8, -2.33], ["Al", 2.06, 4, 5, 2.5, 2.58, 15.1, 1.23], ["Al", 2.54, 4, 4, 2.49, 2.64, 15.4, 0.94], ["Cu", 2.75, 4, 8, 2.49, 2.55, 12.1, -2.23], ["Al", 3.13, 4, 4, 2.49, 2.59, 15.3, 0.98], ["Al", 3.52, 4, 4, 2.52, 2.53, 15.5, 1.11], ["Cu", "bulk", null, 8, 2.56, 2.56, 12.1, -2.11], ["Al", "bulk", null, 4, 2.56, 2.56, 15.6, 1.06]]}, "r²SCAN_other_forms": [{"repeat_in_coincidence_cells": 1, "boundary_energy_J_m2": 0.377, "excess_volume_A3_per_A2": -0.02}, {"repeat_in_coincidence_cells": 1, "boundary_energy_J_m2": 0.423, "excess_volume_A3_per_A2": 0.0}], "r²SCAN_structure": {"about": "The relaxed bicrystal, in Cartesian Å. One boundary lies at z = 12.19, and the other at about 0.", "cell": [[6.001, 0.0, 0.0], [0.0, 12.927, 0.0], [0.0, 0.0, 24.383]], "atoms": ["Al 0.00 6.04 0.00", "Al 3.00 12.51 0.00", "Al 3.00 5.32 0.00", "Al 0.00 11.79 0.00", "Cu 4.19 7.63 0.41", "Cu 4.81 1.17 0.41", "Al 3.94 10.08 0.98", "Al 5.06 3.61 0.98", "Al 0.49 8.82 1.33", "Al 2.51 2.36 1.33", "Cu 1.69 11.07 1.57", "Cu 1.31 4.61 1.57", "Al 2.35 7.03 2.06", "Al 0.65 0.57 2.06", "Al 3.70 12.48 2.54", "Al 5.31 6.02 2.54", "Cu 4.53 1.89 2.75", "Cu 4.47 8.36 2.75", "Al 3.41 4.24 3.13", "Al 5.60 10.71 3.13", "Al 0.54 3.21 3.52", "Al 2.46 9.67 3.52", "Cu 1.57 12.02 3.87", "Cu 1.43 5.56 3.87", "Al 2.47 1.46 4.21", "Al 0.53 7.92 4.21", "Al 3.51 6.91 4.64", "Al 5.49 0.44 4.64", "Cu 4.50 2.79 4.98", "Cu 4.51 9.25 4.98", "Al 3.56 11.59 5.36", "Al 5.44 5.12 5.36", "Al 2.45 4.12 5.75", "Al 0.56 10.59 5.75", "Cu 1.52 0.00 6.10", "Cu 1.48 6.46 6.10", "Al 0.56 2.34 6.45", "Al 2.45 8.80 6.45", "Al 5.44 7.80 6.83", "Al 3.56 1.34 6.83", "Cu 4.51 3.67 7.21", "Cu 4.50 10.14 7.21", "Al 3.51 6.02 7.56", "Al 5.49 12.48 7.56", "Al 2.47 11.47 7.98", "Al 0.53 5.00 7.98", "Cu 1.43 7.37 8.32", "Cu 1.57 0.90 8.32", "Al 2.46 3.25 8.67", "Al 0.54 9.72 8.67", "Al 5.60 2.22 9.06", "Al 3.41 8.68 9.06", "Cu 4.53 11.03 9.44", "Cu 4.47 4.57 9.44", "Al 5.31 6.91 9.65", "Al 3.70 0.45 9.65", "Al 2.35 5.90 10.13", "Al 0.65 12.36 10.13", "Cu 1.69 1.86 10.62", "Cu 1.31 8.32 10.62", "Al 2.51 10.57 10.86", "Al 0.49 4.11 10.86", "Al 3.94 2.85 11.21", "Al 5.06 9.31 11.21", "Cu 4.81 11.76 11.78", "Cu 4.19 5.30 11.78", "Al 0.00 6.88 12.19", "Al 3.00 0.42 12.19", "Al 3.00 7.60 12.19", "Al 0.00 1.14 12.19", "Cu 1.81 5.30 12.60", "Cu 1.19 11.76 12.60", "Al 2.06 2.85 13.17", "Al 0.94 9.31 13.17", "Al 5.51 4.11 13.52", "Al 3.49 10.57 13.52", "Cu 4.31 1.86 13.77", "Cu 4.69 8.32 13.77", "Al 3.65 5.90 14.25", "Al 5.35 12.36 14.25", "Al 2.31 0.45 14.73", "Al 0.69 6.91 14.73", "Cu 1.47 11.03 14.94", "Cu 1.53 4.57 14.94", "Al 2.60 8.68 15.32", "Al 0.41 2.22 15.32", "Al 5.46 9.72 15.71", "Al 3.54 3.25 15.71", "Cu 4.43 0.90 16.06", "Cu 4.57 7.37 16.06", "Al 3.53 11.47 16.40", "Al 5.47 5.00 16.40", "Al 2.49 6.02 16.83", "Al 0.51 12.48 16.83", "Cu 1.51 10.14 17.17", "Cu 1.49 3.67 17.17", "Al 2.44 1.34 17.55", "Al 0.56 7.80 17.55", "Al 3.56 8.80 17.94", "Al 5.45 2.34 17.94", "Cu 4.49 0.00 18.29", "Cu 4.52 6.46 18.29", "Al 5.45 10.59 18.64", "Al 3.56 4.12 18.64", "Al 0.56 5.12 19.02", "Al 2.44 11.59 19.02", "Cu 1.49 9.25 19.40", "Cu 1.51 2.79 19.40", "Al 2.49 6.91 19.75", "Al 0.51 0.44 19.75", "Al 3.53 1.46 20.17", "Al 5.47 7.92 20.17", "Cu 4.57 5.56 20.51", "Cu 4.43 12.02 20.51", "Al 3.54 9.67 20.86", "Al 5.46 3.21 20.86", "Al 0.41 10.71 21.26", "Al 2.60 4.24 21.26", "Cu 1.47 1.89 21.63", "Cu 1.53 8.36 21.63", "Al 0.69 6.02 21.85", "Al 2.31 12.48 21.85", "Al 3.65 7.03 22.32", "Al 5.35 0.57 22.32", "Cu 4.31 11.07 22.81", "Cu 4.69 4.61 22.81", "Al 3.49 2.36 23.05", "Al 5.51 8.82 23.05", "Al 2.06 10.08 23.40", "Al 0.94 3.61 23.40", "Cu 1.19 1.17 23.98", "Cu 1.81 7.63 23.98"]}, "notes_on_the_results": {"doubts": ["These k-points put a normal stress of 0.3 GPa on the perfect crystal, so the excess volume may be a few hundredths of an Å off."]}, "run_times": ["search for the boundary's low forms, on the learned potential NEP89 (in LAMMPS) and the learned potential PET-MAD, 2 runs: 1,337 to 1,377 s each on 16 vCPUs (AMD EPYC).", "r²SCAN relaxation of the bulk, in our DFT code (6 atoms): 121 s on 16 vCPUs (AMD EPYC).", "r²SCAN relaxation of one form of the boundary, with single points of it and of the perfect crystal, in our DFT code, 4 runs (132 to 144 atoms): 105 to 176 s each on 32 vCPUs (AMD EPYC).", "r²SCAN single points of the bicrystal and the perfect crystal, in our DFT code, 3 runs (132 to 144 atoms): 279 to 701 s each on 32 vCPUs (AMD EPYC, Intel Xeon).", "search for the weakest cut, on the learned potential PET-MAD (132 atoms): 158 s on 16 vCPUs (Intel Xeon).", "r²SCAN relaxation and single point of the cleaved cell, in our DFT code, 2 runs (132 atoms): 486 to 499 s each on 32 vCPUs (AMD EPYC).", "search for the weakest cut, by annealing on broken bonds and then on the learned potential PET-MAD (132 atoms): 264 s on 16 vCPUs (AMD EPYC).", "r²SCAN relaxation and single point of the cleaved cell, in our DFT code, 2 runs (78 to 132 atoms): 23 to 45 s each on one H100.", "PBEsol relaxation of the bulk, in our DFT code (6 atoms): 106 s on 16 vCPUs (AMD EPYC).", "PBEsol single points of the bicrystal and the perfect crystal, in our DFT code (132 atoms): 177 s on 32 vCPUs (AMD EPYC).", "PBEsol single point of the cleaved cell, in our DFT code (132 atoms): 22 s on one H100.", "RPBE relaxation of the bulk, in our DFT code (6 atoms): 94 s on 16 vCPUs (AMD EPYC).", "RPBE single points of the bicrystal and the perfect crystal, in our DFT code (132 atoms): 128 s on 32 vCPUs (AMD EPYC).", "RPBE single point of the cleaved cell, in our DFT code (132 atoms): 26 s on one H100.", "search for the perfect crystal's weakest flat cut, on the learned potential PET-MAD (78 atoms): 36 s on 8 vCPUs (AMD EPYC)."]}